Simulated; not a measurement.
{"series": "Adsorption of the compounds MMe3 on AlN(0001), with OH on three in four of the top Al atoms and H₂O on the rest", "what_changes": "the central atom M", "about": "These values are gathered from the members' own records, and the series may have further members that aren't given here. A pair of members is compared in the methods that have both. The methods disagree on it if two put it in opposite orders, each by more than any stated margin, and it's otherwise too close to tell if one is within that margin. Signs are counted likewise. A percentage is null where the mean size is within the margin. Agreement between methods doesn't show that they're right.", "quantities": [{"quantity": "adsorption energy, in eV", "methods_and_checks": ["Plane-wave PAW DFT, with one adsorbate in a periodic slab's cell. A learned potential proposed the poses, r²SCAN+rVV10 relaxed the best, and the other functionals took its lowest structure, which they relaxed again on metals and left as it was elsewhere, so another form may be lower in them. Each value is for the lowest structure found in which the adsorbate stays whole, counted from the clean slab and the free adsorbate, and is negative for binding. A member that reacted in every start, or in effect in its lowest structure, is missing. Reactions weren't searched for and no barrier was calculated, so a member with no remark on a lower product may be only metastable too. Members can also differ in their cell, as each one's coverage shows, and unlike surfaces in their slab's thickness and in how fully they're ended."], "members": [{"member": "AlMe3", "note": "1.0 per nm²; Al bonded to the surface's O at 1.93 Å; counted from a metastable form of the clean slab; counted from the monomer, though its vapour can be largely dimers; its class is unchecked against measurements", "r²SCAN+rVV10": -1.38, "rev-vdW-DF2": -1.15, "RPBE-D3": -1.01, "HSE06-D3": -1.39, "ωB97M-V": -1.3}, {"member": "GaMe3", "note": "1.0 per nm²; Ga bonded to the surface's O at 2.16 Å, with 1 O–H bond of the slab opened; counted from a metastable form of the clean slab; its class is unchecked against measurements", "r²SCAN+rVV10": -0.88, "rev-vdW-DF2": -0.66, "RPBE-D3": -0.56, "HSE06-D3": -0.88, "ωB97M-V": -0.83}, {"member": "InMe3", "note": "1.0 per nm²; In bonded to the surface's O at 2.36 Å, with 2 O–H bonds of the slab opened; counted from a metastable form of the clean slab; its class is unchecked against measurements", "r²SCAN+rVV10": -1.01, "rev-vdW-DF2": -0.78, "RPBE-D3": -0.72, "HSE06-D3": -1.03, "ωB97M-V": -0.98}], "agreement": {"margin": 0.05, "all methods": {"on_each_member's_sign": {"agree": 3, "disagree": 0}, "on_each_pair's_order": {"agree": 3, "disagree": 0}}, "rev-vdW-DF2 against r²SCAN+rVV10": {"on_each_member's_sign": {"agree": 3, "disagree": 0}, "on_each_pair's_order": {"agree": 3, "disagree": 0}, "mean_difference": 0.227, "mean_absolute_difference_as_percent_of_the_mean_size": 20.8, "mean_absolute_difference_in_changes_between_members_as_percent_of_their_mean_size": 2.0}, "RPBE-D3 against r²SCAN+rVV10": {"on_each_member's_sign": {"agree": 3, "disagree": 0}, "on_each_pair's_order": {"agree": 3, "disagree": 0}, "mean_difference": 0.327, "mean_absolute_difference_as_percent_of_the_mean_size": 30.0, "mean_absolute_difference_in_changes_between_members_as_percent_of_their_mean_size": 16.0}, "HSE06-D3 against r²SCAN+rVV10": {"on_each_member's_sign": {"agree": 3, "disagree": 0}, "on_each_pair's_order": {"agree": 3, "disagree": 0}, "mean_difference": -0.01, "mean_absolute_difference_as_percent_of_the_mean_size": 0.9, "mean_absolute_difference_in_changes_between_members_as_percent_of_their_mean_size": 4.0}, "ωB97M-V against r²SCAN+rVV10": {"on_each_member's_sign": {"agree": 3, "disagree": 0}, "on_each_pair's_order": {"agree": 3, "disagree": 0}, "mean_difference": 0.0533, "mean_absolute_difference_as_percent_of_the_mean_size": 4.9, "mean_absolute_difference_in_changes_between_members_as_percent_of_their_mean_size": 10.0}}}]}